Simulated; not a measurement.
{"property": "segregation of a dopant, solute or vacancy to a planar fault", "host": "GaAs", "host_structure": "zinc-blende", "fault": "coherent twin boundary on (1 1 1)", "guest": "Ca on a site of Ga, at a charge of −1", "series": ["Guests on sites of Ga at the coherent twin boundary on (1 1 1) in zinc-blende GaAs"], "definition": "A segregation energy is that of the cell with the guest at a site, less that with it at the reference, 7.8 Å from the fault's middle. A negative one means that the fault binds the guest. The twin is a rotated one, which keeps the crystal's polarity. The cell has a uniform background of opposite charge, and no free carriers. The record is for this charge alone, which needn't be the stable one. The fault is polar: in r²SCAN an electron's potential energy steps by +0.001 eV across it, as the height rises towards the cation face. So a negative guest lies 0.001 eV higher anywhere above the fault, until free carriers screen the step. Its energies are shifted to count from the crystal on the other side, with the repeated cell's own field taken out. Every method takes r²SCAN's step, so they agree more than they otherwise would. ", "method": "r²SCAN in VASP 6.6.1, with plane waves and PAW, in a fixed periodic cell of 240 sites, in which the faults lie 16 Å apart and the guest 13.9 Å from its images. The learned potential PET-MAD, which knows no charge, relaxed 20 starts, with the guest or its neighbours pushed off each site. r²SCAN relaxed every atom, from each ideal site, shaken and without symmetry. It took the PAW files As, Ga and Ca_sv, and our own optimiser moved the atoms. Any Bader charges are critic2's, on VASP's grid, and any moments are within the PAW spheres. The plane waves had a cutoff of 350 eV, with Gaussian smearing of 0.01 eV, and energies are taken to zero width. The k-mesh was 2×2×1, shifted off Γ. Each final structure was run with and without spin, unless it had closed shells and a gap of over 0.4 eV, and the lower state kept. HSE06 and PBEsol repeated the main sites as single points on r²SCAN's structures, at 350 and 350 eV. The structures were scaled by 1.002 for PBEsol, which brings the pure host to that functional's own volume. HSE06 began from r²SCAN's spin, at the one k-point (¼, ¼, ¼) and with a coarser grid for the orbitals, and its energies add r²SCAN's change from those to its own mesh and grid. There is no spin–orbit coupling, and no vibration or temperature. Neighbours are listed out to 3.00 Å, or to 1.22 times the nearest one's distance if that is more. The clean fault's and the perfect crystal's values are from smaller cells, with their own meshes and cutoffs. VASP's warning BRMIX is harmless where it comes from starting a charged cell with neutral atoms' densities.", "known_errors": "No segregation energy has been checked against a measurement. Wider or longer cells moved ten guests' energies by 0.003 eV (3%) on average, and at most by 0.019. A search with about three times the starts, and harder shakes, changed one of 32 cases drawn at random by over 0.01 eV: an interstitial H, by 0.08. None of those guests had a lone pair. Any checks and tests that are quoted were made in another program, our DFT code, on like cells. On 33 cases in semiconductors, the two programs' segregation energies differed on average by 0.005 eV (2%) in r²SCAN and 0.004 (2%) in HSE06, and at most by 0.04 of 1.5 eV.", "segregation_energy_on_the_site_nearest_the_fault's_middle_eV": {"r2SCAN": -0.073, "HSE06": -0.066, "PBEsol": -0.07}, "agreement": "The methods agree on the sign. They span 0.007, or 10% of their mean size.", "lowest_site_near_the_fault": {"height_ang": 2.05, "segregation_energy_eV": {"r2SCAN": -0.112, "HSE06": -0.1, "PBEsol": -0.095}}, "sites": [{"height_ang": -1.23, "segregation_energy_eV": {"r2SCAN": -0.073, "HSE06": -0.066, "PBEsol": -0.07}, "r2SCAN": {"without_the_guest": {"stacking": "hexagonal", "neighbours_ang": "3 As at 2.458, 1 As at 2.469"}, "neighbours_ang": "4 As at 2.731", "move_off_the_site_ang": 0.06, "bader_charge_e": 1.4, "gap_on_a_mesh_that_misses_the_band_edges_eV": 1.61}}, {"height_ang": 2.05, "segregation_energy_eV": {"r2SCAN": -0.112, "HSE06": -0.1, "PBEsol": -0.095}, "r2SCAN": {"without_the_guest": {"stacking": "cubic", "neighbours_ang": "4 As at 2.455"}, "neighbours_ang": "3 As at 2.737, 1 As at 2.762", "move_off_the_site_ang": 0.12, "bader_charge_e": 1.4, "gap_on_a_mesh_that_misses_the_band_edges_eV": 1.56}}, {"height_ang": -4.51, "segregation_energy_eV": {"r2SCAN": 0.006}, "r2SCAN": {"without_the_guest": {"stacking": "cubic", "neighbours_ang": "4 As at 2.456"}, "neighbours_ang": "4 As at 2.726", "move_off_the_site_ang": 0.0, "bader_charge_e": 1.4, "gap_on_a_mesh_that_misses_the_band_edges_eV": 1.63}}, {"height_ang": 5.33, "segregation_energy_eV": {"r2SCAN": 0.002}, "r2SCAN": {"without_the_guest": {"stacking": "cubic", "neighbours_ang": "4 As at 2.456"}, "neighbours_ang": "4 As at 2.728", "move_off_the_site_ang": 0.04, "bader_charge_e": 1.4, "gap_on_a_mesh_that_misses_the_band_edges_eV": 1.61}}, {"height_ang": -7.79, "role": "the reference", "stands_at_eV": 0.0, "r2SCAN": {"without_the_guest": {"stacking": "cubic", "neighbours_ang": "4 As at 2.456"}, "neighbours_ang": "4 As at 2.729", "move_off_the_site_ang": 0.04, "bader_charge_e": 1.4, "gap_on_a_mesh_that_misses_the_band_edges_eV": 1.63}}], "clean_fault_r2SCAN": {"energy_mJ_per_m2": 24.1, "expansion_along_the_normal_ang": 0.014, "volume_for_each_site_ang3": 22.83}, "perfect_crystal_r2SCAN": {"space_group": "F-43m (216)", "unstrained_cell_to_which_the_indices_refer": {"a_ang": 5.672, "b_ang": 5.672, "c_ang": 5.672, "alpha": 90.0, "beta": 90.0, "gamma": 90.0}, "bulk_modulus_at_fixed_shape_and_sites_GPa": 74, "unstrained_gap_on_its_own_denser_mesh_eV": 0.98}, "structures_r2SCAN": {"about": "The atoms are those nearest the guest, in Å from it, with z along the fault's normal.", "cell_ang": [[12.032, -6.947, 0.0], [0.0, 13.893, 0.0], [0.0, 0.0, 32.775]], "at_a_height_of_-1.23_ang": ["Ca 0.000 0.000 0.000", "As 0.001 0.000 2.729", "As 2.208 1.274 -0.982", "As -0.001 -2.550 -0.981", "As -2.208 1.275 -0.981", "Ga 2.021 1.167 3.309", "Ga 0.000 -2.334 3.310", "Ga -2.020 1.166 3.310", "Ga 2.067 3.500 -0.087", "Ga 4.065 0.039 -0.087", "Ga 1.997 -3.540 -0.087", "Ga -2.067 3.501 -0.086", "Ga -1.999 -3.541 -0.087", "Ga -4.066 0.039 -0.087", "Ga 2.058 1.189 -3.378", "Ga -0.002 -2.379 -3.377", "Ga -2.062 1.189 -3.377"], "at_the_reference": ["Ca 0.000 0.000 0.000", "As 0.001 0.000 2.729", "As 2.212 1.277 -0.960", "As 0.000 -2.555 -0.960", "As -2.212 1.278 -0.959", "Ga -2.018 -1.165 3.310", "Ga 2.020 -1.165 3.310", "Ga 0.001 2.332 3.310", "Ga 2.061 3.502 -0.067", "Ga -2.003 -3.536 -0.067", "Ga -4.063 0.033 -0.067", "Ga -2.060 3.503 -0.067", "Ga 4.064 0.033 -0.067", "Ga 2.004 -3.536 -0.067", "Ga -2.060 1.190 -3.356", "Ga 2.061 1.190 -3.356", "Ga 0.001 -2.379 -3.356"]}, "run_times": ["r²SCAN relaxation of the perfect crystal, in VASP (2 atoms): 119 s on 16 vCPUs (AMD EPYC).", "r²SCAN relaxation of a fault, with single points of it and of the perfect crystal, in VASP, 2 runs (20 to 44 atoms): 1,407 to 1,869 s each on 32 vCPUs (AMD EPYC).", "a search of a guest's sites and forms on the learned potential PET-MAD (240 atoms): 135 s on 16 vCPUs (AMD EPYC).", "r²SCAN runs of the wide cell without a guest, in VASP, 2 runs (240 atoms): 985 to 3,618 s each on 32 vCPUs (AMD EPYC).", "r²SCAN relaxation and single point of a guest at one site, in VASP, 5 runs (240 atoms): 2,537 to 3,780 s each on 32 vCPUs (AMD EPYC, Intel Xeon).", "HSE06 single points on r²SCAN's structures, in VASP, 3 runs (240 atoms): 4,828 to 7,569 s each on 32 vCPUs (AMD EPYC, Intel Xeon).", "PBEsol search for the perfect crystal's volume, in VASP (2 atoms): 22 s on 16 vCPUs (Intel Xeon).", "PBEsol single points on r²SCAN's structures, in VASP, 3 runs (240 atoms): 379 to 554 s each on 32 vCPUs (AMD EPYC, Intel Xeon)."]}